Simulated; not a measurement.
{"material": "P6₃/mmc Tc(10-10) on Pna2₁ CdP₂(100)", "family": "metals on semiconductors and insulators", "design": {"substrate": "CdP2", "film": "Tc", "fit": 1}, "method": "One abrupt interface between two stoichiometric slabs in vacuum, at 0 K, with the film strained to the substrate. Indices are on the axes of each space group's standard setting. Each crystal was relaxed beforehand in r²SCAN+rVV10 in VASP. The learned potential PET-MAD ranked its faces and endings, and with D3 chose the arrangement, and but for magnetic metals and some other magnets set the film's thinning and inner displacements and each slab's far face, which DFT holds as they are. r²SCAN+rVV10 in our DFT code (PAW, 480 eV, dipole correction) relaxed up to 6 Å on each side of the interface, and the same atoms of each slab alone, for up to three pairs of endings. The values are those of the pair with the highest work of separation less the cost of its two cuts, which is the potential's less what the bare slabs gain in DFT. Band edges are those of the unstrained bulk crystals in HSE06, plus any spin–orbit shift from r²SCAN in VASP, lined up by the atoms' potentials in each slab's middle, and followed to the interface along any field there.", "check_against_measurements": {"summary": "The barriers were compared with published measurements on 249 pairs, whatever face was measured and with a pair's two barriers related by its measured gap, and were 0.45 eV off for electrons and 0.53 for holes (root mean square), with the largest misses on wide gaps. Their differences between two substrates under one metal beat predicting none, though for electrons only narrowly without the gaps of over 5 eV, but those between two metals on one substrate didn't: they were 0.44 eV off against 0.38, though 70% of those measured at 0.2 eV or more had the right sign. The works were compared with those of 62 pairs, mostly from liquid drops on ceramics or glass and then raised by 28% (the median by which the solid metals' calculated surface energies exceed their liquids' measured surface tensions), and were 0.76 J/m² too high on average, most of all on nitrides, SiC and diamond, and their differences were worse than predicting none (1.04 against 0.54 J/m²). The dipole is unchecked. Where two metals' barriers were calculated to differ by 0.65 eV or more, the measured difference was typically a third of that, so a ranking of metals is the calculation's, and may not hold in real contacts. The 25 electron barriers that were calculated at 0.6 eV or less, with 1.5 eV or more for holes, were 0.5 eV too low on average. About a fifth of the library was added after this comparison: most of its magnets, ordered alloys and semimetals, every crystal of over 24 atoms, and those with Pr, Nd or a noble gas. Eleven electron barriers with those metals, seven of them Cr's, were then 0.77 eV off, or 0.43 without Cr on BN, which was 2.2 eV too low. Three more were stopped unfinished.", "properties": {"electron barrier": {"bar": "missed, with an error in a change of substrate of 0.63 eV, against a bar of 0.40 and 1.31 for predicting no change", "least_change_taken_as_resolved": "0.65 eV"}, "hole barrier": {"bar": "missed, with an error in a change of substrate of 0.80 eV, against a bar of 0.40 and 1.71 for predicting no change", "least_change_taken_as_resolved": "0.8 eV"}}, "failed": {"a barrier's change between two metals on one substrate": "an error of 0.44 eV, against a bar of 0.40 and 0.38 for predicting no change", "work of separation": "an error in a change of 1.04 J/m², against a bar of 0.45 and 0.54 for predicting no change"}}, "known_limit": "Against measurements of liquid metals on crystals with a gap, this method's works of separation did worse than predicting no change. They are those of ideal, clean faces, and can be many times the measured ones, above all on diamond, SiC and nitrides.", "warnings": ["Nothing tests how far the two crystals would react in time, or whether this interface could be grown. Other faces, endings or oxygen contents can give very different values."], "caution": "Some of these results are doubtful; see the notes after them.", "substrate": {"formula": "CdP2", "space_group": "Pna2_1", "lattice_lengths_A": [9.919, 5.402, 5.17], "face": "(100)", "cells_in_the_ending": 1, "outer_planes_before_relaxing": "Cd, P at 0.3 Å, P₂ at 1.5 Å, P at 2.7 Å", "on_the_relaxed_bare_face": "each element's outermost atom lies at a depth of 0.0 Å for P and 0.3 Å for Cd", "hse06_gap_eV": 2.12, "r2scan_rvv10_gap_without_spin_orbit_coupling_eV": 1.6, "spin_orbit_coupling_included": true, "bare_ionisation_energy_eV": 5.06, "bare_electron_affinity_eV": 2.94}, "film": {"formula": "Tc", "space_group": "P6_3/mmc", "lattice_lengths_A": [2.733, 2.733, 4.377], "face": "(10-10)", "cells_in_the_ending": 1, "outer_planes_before_relaxing": "Tc, Tc at 0.8 Å, Tc at 2.4 Å", "note": "The lattice lengths are the unstrained crystal's, and the bare levels the strained film's.", "bare_work_function_eV": 4.56}, "fit": "7 cells of Tc(10-10) on 3 of CdP₂(100), with [1-21-3] along [001], in 83.8 Å² and 142 atoms; the film is strained by +0.6% and −0.6% in the plane and +0.2% along its normal", "values": {"electron_barrier_eV": 0.81, "hole_barrier_eV": 1.31, "work_of_separation_J_per_m2": 2.29, "shortest_distance_across_A": 2.33, "interface_dipole_eV": 0.81}, "standard_errors": {}, "definitions": {"electron_barrier_eV": "The substrate's conduction edge less the Fermi level.", "hole_barrier_eV": "The Fermi level less the substrate's valence edge.", "work_of_separation_J_per_m2": "The energy to part the interface into two relaxed slabs, with the film still strained.", "shortest_distance_across_A": "The shortest distance between an atom of the substrate and one of the film.", "interface_dipole_eV": "How far joining raises the film's levels against the substrate's, from where a common vacuum level puts them."}, "search": ["the learned potential PET-MAD, with D3's dispersion, relaxed 32 placings, and has a work of separation of 2.41 J/m² for this one", "CdP₂ ends, before relaxing and in one cell of its face, in Cd, P at 0.3 Å, P₂ at 1.5 Å, P at 2.7 Å", "Tc ends, before relaxing and in one cell of its face, in Tc, Tc at 0.8 Å, Tc at 2.4 Å"], "other_endings": [], "bonding": "shortest distance across 2.33 Å (Tc–P, the film's atom first); contacts within 1.17 times their covalent radii and 0.7 Å of both atoms' shortest: Tc–P 15.5 per nm² at 2.33–2.92 Å, Tc–Cd 11.9 per nm² at 2.69–3.04 Å", "structure": {"cell_A": [[5.17, 0.0, 0.0], [0.0, 16.207, 0.0], [0.0, 0.0, 43.2]], "symbols": "Cd P P P P Cd Cd P P P P Cd Cd P P P P Cd Cd P P P P Cd Cd P P P P Cd Cd P P P P Cd Cd P P P P Cd Cd P P P P Cd Cd P P P P Cd Cd P P P P Cd Cd P P P P Cd Cd P P P P Cd Tc Tc Tc Tc Tc Tc Tc Tc Tc Tc Tc Tc Tc Tc Tc Tc Tc Tc Tc Tc Tc Tc Tc Tc Tc Tc Tc Tc Tc Tc Tc Tc Tc Tc Tc Tc Tc Tc Tc Tc Tc Tc Tc Tc Tc Tc Tc Tc Tc Tc Tc Tc Tc Tc Tc Tc Tc Tc Tc Tc Tc Tc Tc Tc Tc Tc Tc Tc Tc Tc", "substrate_atoms": 72, "positions_from_the_learned_potential_A": [[2.79, 0.64, 7.25], [4.52, 2.5, 6.96], [3.41, 3.84, 8.25], [0.71, 1.5, 8.41], [1.79, 3.02, 9.51], [0.01, 4.85, 9.85], [2.59, 2.16, 11.75], [4.38, 0.32, 12.08], [3.36, 4.18, 13.21], [0.77, 1.23, 13.33], [1.79, 5.08, 14.45], [0.0, 3.24, 14.79], [2.59, 0.54, 16.71], [4.38, 2.38, 17.04], [3.36, 3.93, 18.16], [0.77, 1.48, 18.29], [1.79, 3.02, 19.41], [0.0, 4.86, 19.75], [2.61, 1.99, 21.64], [4.44, 0.2, 22.02], [3.69, 4.29, 22.5], [0.83, 0.9, 23.46], [2.12, 4.82, 23.92], [0.16, 3.31, 24.23], [2.79, 6.05, 7.25], [4.52, 7.9, 6.96], [3.41, 9.24, 8.25], [0.71, 6.9, 8.41], [1.79, 8.42, 9.51], [0.01, 10.25, 9.85], [2.59, 7.56, 11.75], [4.38, 5.72, 12.08], [3.36, 9.58, 13.21], [0.77, 6.63, 13.33], [1.79, 10.49, 14.45], [0.0, 8.64, 14.79], [2.59, 5.94, 16.71], [4.38, 7.79, 17.04], [3.36, 9.33, 18.16], [0.77, 6.88, 18.29], [1.79, 8.42, 19.41], [0.0, 10.26, 19.75], [2.78, 7.86, 21.64], [4.7, 6.12, 21.94], [3.23, 10.18, 24.3], [1.2, 6.75, 23.52], [1.17, 10.69, 24.78], [3.71, 7.45, 24.35], [2.79, 11.45, 7.25], [4.52, 13.3, 6.96], [3.41, 14.65, 8.25], [0.71, 12.3, 8.41], [1.79, 13.82, 9.51], [0.01, 15.65, 9.85], [2.59, 12.96, 11.75], [4.38, 11.12, 12.08], [3.36, 14.98, 13.21], [0.77, 12.03, 13.33], [1.79, 15.89, 14.45], [0.0, 14.05, 14.79], [2.59, 11.35, 16.71], [4.38, 13.19, 17.04], [3.36, 14.73, 18.16], [0.77, 12.28, 18.29], [1.79, 13.82, 19.41], [0.0, 15.67, 19.75], [2.58, 12.66, 21.49], [4.01, 10.63, 22.08], [3.31, 14.81, 22.88], [0.61, 11.64, 22.84], [2.23, 15.69, 24.58], [4.84, 13.46, 24.29], [4.22, 14.21, 36.24], [1.64, 14.2, 35.57], [3.49, 15.36, 34.02], [0.9, 15.36, 33.22], [4.22, 14.21, 31.61], [1.62, 14.21, 30.82], [3.46, 15.38, 29.21], [0.9, 15.41, 28.37], [4.17, 14.2, 26.92], [1.56, 14.21, 26.22], [0.53, 11.89, 36.24], [3.12, 11.88, 35.57], [4.96, 13.05, 34.02], [2.37, 13.04, 33.22], [0.53, 11.89, 31.61], [3.12, 11.88, 30.82], [4.95, 13.08, 29.19], [2.38, 13.05, 28.5], [0.53, 11.91, 26.86], [3.02, 11.85, 26.04], [2.01, 9.58, 36.24], [4.59, 9.57, 35.57], [1.27, 10.73, 34.02], [3.85, 10.73, 33.22], [2.01, 9.57, 31.61], [4.62, 9.6, 30.82], [1.25, 10.74, 29.17], [3.85, 10.75, 28.33], [2.03, 9.44, 26.91], [4.68, 9.58, 26.01], [4.96, 4.95, 36.24], [2.38, 4.94, 35.57], [4.23, 6.1, 34.02], [1.64, 6.1, 33.22], [4.96, 4.94, 31.61], [2.36, 4.95, 30.87], [4.21, 6.11, 29.27], [1.62, 6.14, 28.5], [5.03, 4.94, 26.96], [2.47, 4.97, 26.23], [3.48, 7.26, 36.24], [0.9, 7.25, 35.57], [2.75, 8.42, 34.02], [0.16, 8.41, 33.22], [3.48, 7.26, 31.61], [0.9, 7.27, 30.85], [2.75, 8.46, 29.27], [0.16, 8.43, 28.46], [3.52, 7.24, 27.04], [0.89, 7.15, 25.96], [1.27, 2.63, 36.24], [3.86, 2.62, 35.57], [0.53, 3.78, 34.02], [3.11, 3.78, 33.22], [1.27, 2.63, 31.61], [3.86, 2.61, 30.86], [0.53, 3.79, 29.25], [3.11, 3.8, 28.55], [1.23, 2.59, 26.95], [3.77, 2.66, 26.35], [2.74, 0.32, 36.24], [0.16, 0.31, 35.57], [2.01, 1.47, 34.02], [4.59, 1.47, 33.22], [2.75, 0.31, 31.61], [0.16, 0.3, 30.84], [1.99, 1.46, 29.23], [4.58, 1.46, 28.48], [2.8, 0.35, 26.73], [0.17, 0.45, 25.83]], "relaxed_positions_A": [[2.79, 0.64, 7.25], [4.52, 2.5, 6.96], [3.41, 3.84, 8.25], [0.71, 1.5, 8.41], [1.79, 3.02, 9.51], [0.01, 4.85, 9.85], [2.59, 2.16, 11.75], [4.38, 0.32, 12.08], [3.36, 4.18, 13.21], [0.77, 1.23, 13.33], [1.79, 5.08, 14.45], [0.0, 3.24, 14.79], [2.59, 0.54, 16.71], [4.38, 2.38, 17.04], [3.36, 3.93, 18.16], [0.77, 1.48, 18.29], [1.79, 3.02, 19.41], [0.0, 4.86, 19.75], [2.45, 2.01, 21.76], [4.33, 0.23, 22.05], [3.9, 4.35, 22.39], [0.6, 0.92, 23.63], [2.29, 4.87, 23.79], [0.26, 3.45, 24.29], [2.79, 6.05, 7.25], [4.52, 7.9, 6.96], [3.41, 9.24, 8.25], [0.71, 6.9, 8.41], [1.79, 8.42, 9.51], [0.01, 10.25, 9.85], [2.59, 7.56, 11.75], [4.38, 5.72, 12.08], [3.36, 9.58, 13.21], [0.77, 6.63, 13.33], [1.79, 10.49, 14.45], [0.0, 8.64, 14.79], [2.59, 5.94, 16.71], [4.38, 7.79, 17.04], [3.36, 9.33, 18.16], [0.77, 6.88, 18.29], [1.79, 8.42, 19.41], [0.0, 10.26, 19.75], [2.92, 7.94, 21.64], [4.88, 6.23, 21.91], [3.13, 10.09, 24.36], [1.23, 6.76, 23.55], [1.06, 10.55, 24.82], [3.74, 7.35, 24.37], [2.79, 11.45, 7.25], [4.52, 13.3, 6.96], [3.41, 14.65, 8.25], [0.71, 12.3, 8.41], [1.79, 13.82, 9.51], [0.01, 15.65, 9.85], [2.59, 12.96, 11.75], [4.38, 11.12, 12.08], [3.36, 14.98, 13.21], [0.77, 12.03, 13.33], [1.79, 15.89, 14.45], [0.0, 14.05, 14.79], [2.59, 11.35, 16.71], [4.38, 13.19, 17.04], [3.36, 14.73, 18.16], [0.77, 12.28, 18.29], [1.79, 13.82, 19.41], [0.0, 15.67, 19.75], [2.46, 12.56, 21.53], [3.95, 10.54, 22.04], [3.1, 14.85, 22.82], [0.47, 11.6, 22.91], [2.08, 15.68, 24.61], [4.57, 13.42, 24.32], [4.11, 14.0, 36.21], [1.53, 13.99, 35.53], [3.38, 15.15, 33.99], [0.79, 15.15, 33.19], [4.11, 14.0, 31.58], [1.52, 14.0, 30.82], [3.36, 15.18, 29.22], [0.79, 15.17, 28.38], [4.12, 14.01, 26.96], [1.51, 14.0, 26.16], [0.42, 11.69, 36.21], [3.01, 11.68, 35.53], [4.85, 12.84, 33.99], [2.26, 12.84, 33.19], [0.42, 11.68, 31.58], [3.0, 11.67, 30.81], [4.86, 12.87, 29.22], [2.26, 12.84, 28.52], [0.44, 11.73, 26.91], [2.94, 11.72, 26.09], [1.89, 9.37, 36.21], [4.48, 9.36, 35.53], [1.16, 10.52, 33.99], [3.74, 10.52, 33.19], [1.9, 9.37, 31.58], [4.49, 9.38, 30.81], [1.15, 10.52, 29.17], [3.75, 10.53, 28.35], [1.94, 9.25, 26.89], [4.56, 9.41, 26.07], [4.85, 4.74, 36.21], [2.27, 4.73, 35.53], [4.12, 5.89, 33.99], [1.53, 5.89, 33.19], [4.85, 4.74, 31.58], [2.25, 4.73, 30.83], [4.11, 5.88, 29.25], [1.54, 5.89, 28.46], [4.9, 4.74, 26.94], [2.3, 4.74, 26.14], [3.37, 7.06, 36.21], [0.79, 7.05, 35.53], [2.64, 8.21, 33.99], [0.05, 8.21, 33.19], [3.37, 7.05, 31.58], [0.78, 7.06, 30.81], [2.66, 8.24, 29.23], [0.06, 8.22, 28.41], [3.39, 6.99, 27.01], [0.81, 6.99, 26.06], [1.16, 2.42, 36.21], [3.74, 2.42, 35.53], [0.42, 3.58, 33.99], [3.0, 3.58, 33.19], [1.16, 2.42, 31.58], [3.74, 2.42, 30.82], [0.43, 3.56, 29.2], [3.01, 3.58, 28.46], [1.14, 2.41, 26.92], [3.73, 2.45, 26.2], [2.63, 0.11, 36.21], [0.05, 0.1, 35.53], [1.9, 1.26, 33.99], [4.48, 1.26, 33.19], [2.64, 0.11, 31.58], [0.04, 0.1, 30.81], [1.92, 1.27, 29.24], [4.48, 1.26, 28.41], [2.66, 0.15, 26.82], [-0.02, 0.11, 25.99]], "largest_force_eV_per_A": 0.081}, "notes_on_the_results": {"warnings": ["The joined cell has rearranged, moving an atom of Cd in CdP₂ by 2.0 Å, and another search could end elsewhere."]}, "run_times": ["structure search with the learned potential PET-MAD and D3 (142 atoms): 334 s on 16 vCPUs (AMD EPYC).", "r²SCAN+rVV10 potentials and edges of a bulk crystal in our DFT code (12 atoms): 7 s on 16 vCPUs (AMD EPYC).", "HSE06 band edges of a bulk crystal in our DFT code (12 atoms): 13 s on 16 vCPUs (AMD EPYC).", "r²SCAN+rVV10 relaxation of a slab in our DFT code, 3 runs (70 to 142 atoms): 69 to 1,524 s each on 16 vCPUs (AMD EPYC).", "r²SCAN+rVV10 single point of a slab in our DFT code, 3 runs (70 to 142 atoms): 64 to 314 s each on 16 vCPUs (AMD EPYC, Intel Xeon)."]}